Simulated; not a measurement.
{"material": "R-3m KNdS₂(10-14) on P-4m2 InGaAs₂(100) [zincblende (110)]", "family": "junctions of semiconductors and insulators", "design": {"substrate": "InGaAs2", "film": "KNdS2", "fit": 1}, "method": "One abrupt interface between two stoichiometric slabs in vacuum, at 0 K, with the film strained to the substrate. Indices are on the axes of each space group's standard setting. Each crystal was relaxed beforehand in r²SCAN+rVV10 in VASP. The learned potential PET-MAD ranked its faces and endings, and with D3 chose the arrangement, and but for magnetic metals and some other magnets set the film's thinning and inner displacements and each slab's far face, which DFT holds as they are. r²SCAN+rVV10 in our DFT code (PAW, 480 eV, dipole correction) relaxed up to 6 Å on each side of the interface, and the same atoms of each slab alone, for up to three pairs of endings. The values are those of the pair with the highest work of separation less the cost of its two cuts, which is the potential's less what the bare slabs gain in DFT. Band edges are those of the unstrained bulk crystals in HSE06, plus any spin–orbit shift from r²SCAN in VASP, lined up by the atoms' potentials in each slab's middle, and followed to the interface along any field there.", "check_against_measurements": {"summary": "The valence offsets were compared with published measurements on 103 pairs, whatever face was measured, and the conduction offsets on 40, many of them derived from measured gaps. They were 0.91 and 0.93 eV off (root mean square). Half of the valence offsets were within 0.38 eV, but 19 missed by over 1 eV, and the worst by 3.9 eV. Sorted afterwards, those with a face that is said to be made neutral by a partly filled plane, or with a warning of a field, did no better than predicting no change, and those with a gap of over 6 eV were about 1.2 eV off. The work and the dipole are unchecked. About a fifth of the library was added after this comparison: most of its magnets, ordered alloys and semimetals, every crystal of over 24 atoms, and those with Pr, Nd or a noble gas.", "properties": {"valence offset": {"bar": "missed, with a mean error in a change of 0.92 eV, against a bar of 0.35 and 1.76 for predicting no change", "least_change_taken_as_resolved": "0.95 eV"}, "conduction offset": {"bar": "missed, with a mean error in a change of 0.70 eV, against a bar of 0.35 and 1.42 for predicting no change", "least_change_taken_as_resolved": "0.95 eV"}}}, "warnings": ["Under this face, InGaAs₂'s ordered cell has planes with unlike shares of In and Ga, where a random alloy's are alike. So its bare levels and the values belong to this ordering and ending, and needn't be the alloy's.", "The 4f electrons of Nd are held in the core, as for a trivalent atom, by pslibrary's PAW files with an added f projector that was set by agreement with VASP.", "InGaAs₂ is a small ordered cell, which stands for a crystal whose mixed atoms are usually disordered. Its gap and band edges may differ from a random one's by a few tenths of an eV.", "In real KNdS₂, 4f levels can lie inside this gap, which may then be narrower, and neither code has them.", "Nothing tests how far the two crystals would react in time, or whether this interface could be grown. Other faces, endings or oxygen contents can give very different values."], "substrate": {"formula": "InGaAs2", "space_group": "P-4m2", "lattice_lengths_A": [4.129, 4.129, 5.929], "face": "(100)", "cells_in_the_ending": 1, "outer_planes_before_relaxing": "InAs, GaAs at 2.1 Å", "on_the_relaxed_bare_face": "each element's outermost atom lies at a depth of 0.0 Å for As, 0.6 Å for In and 2.2 Å for Ga", "hse06_gap_eV": 0.56, "r2scan_rvv10_gap_without_spin_orbit_coupling_eV": 0.33, "spin_orbit_coupling_included": true, "bare_ionisation_energy_eV": 4.96, "bare_electron_affinity_eV": 4.4}, "film": {"formula": "KNdS2", "space_group": "R-3m", "lattice_lengths_A": [4.172, 4.172, 21.868], "face": "(10-14)", "cells_in_the_ending": 1, "outer_planes_before_relaxing": "KNdS, S at 0.3 Å", "on_the_relaxed_bare_face": "each element's outermost atom lies at a depth of 0.0 Å for S, 0.0 Å for K and 0.3 Å for Nd", "note": "The lattice lengths are the unstrained crystal's, and the bare levels the strained film's.", "hse06_gap_eV": 3.07, "r2scan_rvv10_gap_without_spin_orbit_coupling_eV": 2.53, "spin_orbit_coupling_included": true, "bare_ionisation_energy_eV": 5.43, "bare_electron_affinity_eV": 2.35}, "fit": "2 cells of KNdS₂(10-14) on 3 of InGaAs₂(100), with [1-210] along [010], in 73.4 Å² and 120 atoms; the film is strained by +1.8% and −1.0% in the plane and +0.1% along its normal", "values": {"valence_offset_eV": -1.69, "conduction_offset_eV": 0.83, "work_of_separation_J_per_m2": 0.57, "shortest_distance_across_A": 2.65, "interface_dipole_eV": -1.22, "alignment": "straddling (type I), with the lower conduction edge in InGaAs₂ and the higher valence edge in InGaAs₂"}, "standard_errors": {}, "definitions": {"valence_offset_eV": "The film's valence edge less the substrate's.", "conduction_offset_eV": "The film's conduction edge less the substrate's.", "work_of_separation_J_per_m2": "The energy to part the interface into two relaxed slabs, with the film still strained.", "shortest_distance_across_A": "The shortest distance between an atom of the substrate and one of the film.", "interface_dipole_eV": "How far joining raises the film's levels against the substrate's, from where a common vacuum level puts them."}, "search": ["the learned potential PET-MAD, with D3's dispersion, relaxed 32 placings of 2 pairs of endings, and has a work of separation of 0.53 J/m² for this one", "InGaAs₂ ends, before relaxing and in one cell of its face, in InAs, GaAs at 2.1 Å", "KNdS₂ ends, before relaxing and in one cell of its face, in KNdS, S at 0.3 Å", "InGaAs₂'s indices are on its ordered cell's axes, and its (100) is the (110) face of its parent zincblende", "the potential has no spin, and was given La in place of Nd"], "other_endings": ["in the same DFT with InGaAs₂ ending in GaAs, InAs at 2.1 Å, which ranks 0.08 J/m² behind: valence offset −1.26 eV, conduction offset +1.25 eV, dipole −1.02 eV and work of separation 0.49 J/m², with a bare ionisation energy of 5.18 eV for InGaAs₂ and S–Ga nearest across (its joined cell's furthest atom, of S, moved 0.96 Å; less sure, for the start of a reaction or of mixing)"], "bonding": "shortest distance across 2.65 Å (S–In, the film's atom first); contacts within 1.17 times their covalent radii and 0.7 Å of both atoms' shortest: S–In 2.7 per nm² at 2.65–2.81 Å, Nd–As 2.7 per nm² at 2.95–3.30 Å, K–As 2.7 per nm² at 3.04–3.69 Å", "structure": {"cell_A": [[4.129, 0.0, 0.0], [0.0, 17.787, 0.0], [0.0, 0.0, 56.0]], "symbols": "Ga As In As Ga As In As Ga As In As Ga As In As Ga As In As Ga As In As Ga As In As Ga As In As Ga As In As Ga As In As Ga As In As Ga As In As Ga As In As Ga As In As Ga As In As Ga As In As Ga As In As Ga As In As S K Nd S S K Nd S S K Nd S S K Nd S S K Nd S S K Nd S S K Nd S S K Nd S S K Nd S S K Nd S S K Nd S S K Nd S", "substrate_atoms": 72, "positions_from_the_learned_potential_A": [[2.06, 2.57, 8.12], [4.12, 1.47, 7.35], [0.0, 0.03, 9.59], [2.06, 4.35, 9.78], [2.07, 2.94, 11.82], [0.0, 1.56, 11.76], [0.0, 0.0, 13.86], [2.06, 4.33, 13.86], [2.06, 2.96, 15.92], [0.0, 1.6, 15.92], [0.0, 0.0, 17.99], [2.06, 4.33, 17.99], [2.06, 2.96, 20.05], [0.0, 1.6, 20.05], [0.0, 0.0, 22.12], [2.06, 4.33, 22.12], [2.06, 2.96, 24.18], [0.0, 1.6, 24.18], [0.0, 17.78, 26.23], [2.06, 4.36, 26.21], [2.06, 3.05, 28.27], [4.13, 1.66, 28.3], [4.12, 17.42, 29.87], [2.06, 4.27, 30.34], [2.06, 8.5, 8.12], [4.12, 7.4, 7.35], [0.0, 5.96, 9.59], [2.06, 10.27, 9.78], [2.07, 8.87, 11.82], [0.0, 7.49, 11.76], [0.0, 5.93, 13.86], [2.06, 10.26, 13.86], [2.06, 8.89, 15.92], [0.0, 7.53, 15.92], [0.0, 5.93, 17.99], [2.06, 10.26, 17.99], [2.06, 8.89, 20.05], [0.0, 7.53, 20.05], [0.0, 5.93, 22.12], [2.06, 10.26, 22.12], [2.06, 8.89, 24.18], [0.0, 7.53, 24.18], [4.13, 5.97, 26.28], [2.06, 10.3, 26.19], [2.07, 8.97, 28.24], [4.13, 7.6, 28.32], [4.12, 5.92, 30.3], [2.06, 10.05, 30.38], [2.06, 14.43, 8.12], [4.12, 13.33, 7.35], [0.0, 11.89, 9.59], [2.06, 16.2, 9.78], [2.07, 14.8, 11.82], [0.0, 13.42, 11.76], [0.0, 11.86, 13.86], [2.06, 16.19, 13.86], [2.06, 14.82, 15.92], [0.0, 13.46, 15.92], [0.0, 11.86, 17.99], [2.06, 16.19, 17.99], [2.06, 14.82, 20.05], [0.0, 13.46, 20.05], [0.0, 11.86, 22.12], [2.06, 16.19, 22.12], [2.06, 14.82, 24.18], [0.0, 13.46, 24.18], [4.13, 11.9, 26.3], [2.07, 16.17, 26.26], [2.06, 14.78, 28.31], [4.13, 13.43, 28.46], [4.13, 11.57, 30.39], [2.06, 16.03, 30.46], [2.06, 10.34, 48.65], [4.12, 16.77, 48.59], [4.12, 12.21, 48.4], [2.06, 14.26, 48.37], [4.12, 12.39, 45.59], [2.06, 9.96, 45.47], [2.06, 14.43, 45.5], [4.12, 16.43, 45.33], [2.05, 14.47, 42.58], [4.12, 12.08, 42.41], [4.12, 16.53, 42.41], [2.06, 9.68, 42.24], [4.12, 16.5, 39.56], [2.06, 14.11, 39.39], [2.06, 9.66, 39.39], [4.12, 11.71, 39.22], [2.06, 9.75, 36.45], [4.12, 16.2, 36.45], [4.12, 11.77, 36.24], [2.06, 13.73, 36.15], [4.12, 12.04, 33.19], [2.05, 9.29, 33.33], [2.06, 14.16, 33.25], [4.12, 15.97, 33.47], [2.06, 1.44, 48.65], [4.12, 7.88, 48.59], [4.12, 3.32, 48.4], [2.06, 5.36, 48.37], [4.12, 3.5, 45.59], [2.06, 1.06, 45.47], [2.06, 5.54, 45.5], [4.12, 7.53, 45.33], [2.05, 5.58, 42.58], [4.12, 3.19, 42.41], [4.12, 7.63, 42.41], [2.06, 0.79, 42.24], [4.12, 7.61, 39.56], [2.06, 5.21, 39.39], [2.06, 0.77, 39.39], [4.12, 2.82, 39.22], [2.06, 0.85, 36.53], [4.12, 7.27, 36.31], [4.12, 2.86, 36.35], [2.05, 4.9, 36.17], [4.12, 2.87, 33.53], [2.06, 0.53, 33.27], [2.06, 4.82, 33.27], [4.12, 6.81, 32.81]], "relaxed_positions_A": [[2.06, 2.57, 8.12], [4.12, 1.47, 7.35], [0.0, 0.03, 9.59], [2.06, 4.35, 9.78], [2.07, 2.94, 11.82], [0.0, 1.56, 11.76], [0.0, 0.0, 13.86], [2.06, 4.33, 13.86], [2.06, 2.96, 15.92], [0.0, 1.6, 15.92], [0.0, 0.0, 17.99], [2.06, 4.33, 17.99], [2.06, 2.96, 20.05], [0.0, 1.6, 20.05], [0.0, 0.0, 22.12], [2.06, 4.33, 22.12], [2.06, 2.96, 24.18], [0.0, 1.6, 24.18], [-0.0, 17.79, 26.25], [2.06, 4.33, 26.23], [2.06, 3.02, 28.31], [4.13, 1.62, 28.36], [4.13, 17.34, 29.91], [2.06, 4.28, 30.37], [2.06, 8.5, 8.12], [4.12, 7.4, 7.35], [0.0, 5.96, 9.59], [2.06, 10.27, 9.78], [2.07, 8.87, 11.82], [0.0, 7.49, 11.76], [0.0, 5.93, 13.86], [2.06, 10.26, 13.86], [2.06, 8.89, 15.92], [0.0, 7.53, 15.92], [0.0, 5.93, 17.99], [2.06, 10.26, 17.99], [2.06, 8.89, 20.05], [0.0, 7.53, 20.05], [0.0, 5.93, 22.12], [2.06, 10.26, 22.12], [2.06, 8.89, 24.18], [0.0, 7.53, 24.18], [4.13, 5.95, 26.29], [2.06, 10.29, 26.19], [2.06, 8.96, 28.24], [4.13, 7.59, 28.33], [4.12, 5.92, 30.34], [2.06, 10.06, 30.37], [2.06, 14.43, 8.12], [4.12, 13.33, 7.35], [0.0, 11.89, 9.59], [2.06, 16.2, 9.78], [2.07, 14.8, 11.82], [0.0, 13.42, 11.76], [0.0, 11.86, 13.86], [2.06, 16.19, 13.86], [2.06, 14.82, 15.92], [0.0, 13.46, 15.92], [0.0, 11.86, 17.99], [2.06, 16.19, 17.99], [2.06, 14.82, 20.05], [0.0, 13.46, 20.05], [0.0, 11.86, 22.12], [2.06, 16.19, 22.12], [2.06, 14.82, 24.18], [0.0, 13.46, 24.18], [4.13, 11.88, 26.29], [2.06, 16.17, 26.25], [2.06, 14.76, 28.29], [4.13, 13.4, 28.44], [4.13, 11.58, 30.41], [2.06, 15.93, 30.47], [2.06, 10.49, 48.53], [4.13, 16.92, 48.48], [4.12, 12.36, 48.29], [2.06, 14.41, 48.26], [4.12, 12.54, 45.48], [2.06, 10.11, 45.36], [2.06, 14.58, 45.39], [4.12, 16.58, 45.22], [2.06, 14.62, 42.47], [4.12, 12.23, 42.3], [4.12, 16.68, 42.3], [2.06, 9.83, 42.13], [4.12, 16.65, 39.45], [2.06, 14.26, 39.28], [2.06, 9.81, 39.28], [4.12, 11.86, 39.11], [2.06, 9.86, 36.4], [4.12, 16.29, 36.4], [4.12, 11.86, 36.2], [2.06, 13.77, 36.09], [4.12, 12.11, 33.17], [2.05, 9.27, 33.31], [2.06, 14.2, 33.28], [4.12, 15.99, 33.44], [2.06, 1.59, 48.53], [4.13, 8.03, 48.48], [4.12, 3.47, 48.29], [2.06, 5.51, 48.26], [4.12, 3.65, 45.48], [2.06, 1.21, 45.36], [2.06, 5.69, 45.39], [4.12, 7.68, 45.22], [2.06, 5.73, 42.47], [4.12, 3.34, 42.3], [4.12, 7.78, 42.3], [2.06, 0.94, 42.13], [4.12, 7.76, 39.45], [2.06, 5.36, 39.28], [2.06, 0.92, 39.28], [4.12, 2.97, 39.11], [2.06, 0.96, 36.47], [4.12, 7.33, 36.24], [4.12, 2.92, 36.29], [2.06, 4.92, 36.11], [4.12, 2.91, 33.51], [2.06, 0.57, 33.24], [2.06, 4.8, 33.27], [4.12, 6.77, 32.85]], "largest_force_eV_per_A": 0.026}, "notes_on_the_results": {"warnings": ["In the slab of KNdS₂, the elements' potentials have shifted from the bulk's by amounts that differ by 0.33 eV, and their mean places its edges."]}, "run_times": ["structure search with the learned potential PET-MAD and D3 (120 atoms): 220 s on 16 vCPUs (AMD EPYC).", "r²SCAN+rVV10 potentials and edges of a bulk crystal in our DFT code, 2 runs (4 atoms): 6 to 8 s each on 16 vCPUs (AMD EPYC, Intel Xeon).", "HSE06 band edges of a bulk crystal in our DFT code (4 atoms): 7 s on 16 vCPUs (AMD EPYC).", "HSE06 band edges of a bulk crystal in our DFT code (4 atoms): 13 s on 16 vCPUs (AMD EPYC).", "r²SCAN+rVV10 relaxation of a slab in our DFT code, 5 runs (48 to 120 atoms): 52 to 407 s each on 16 vCPUs (AMD EPYC).", "r²SCAN+rVV10 single point of a slab in our DFT code, 5 runs (48 to 120 atoms): 37 to 359 s each on 16 vCPUs (AMD EPYC, Intel Xeon)."]}